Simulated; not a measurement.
{"formula": "La5Mg8Sn8", "space_group": "C2/m", "property": "Bader charges", "method": {"name": "r²SCAN, with Bader's analysis of the density", "program": "our DFT code", "known_error": "In our tests on over 100 crystals, our DFT code's and VASP's mean charges of an element differed by 0.01 e in the median, and by about 0.3 e at most, in perchlorates, where our DFT code's match a calculation with all the electrons."}, "notes": ["Sites are numbered by element in the order of the structure's list, and are given only where an element's atoms differ by 0.05 e or more.", "A Bader charge is not an oxidation state: in a salt it's usually smaller, and in an alloy it also counts how the atoms share the space.", "Our own script averages the atoms' charges, and gives any maximum of the density on a bond between two like atoms of a non-metal or metalloid to those atoms.", "Electrons between the atoms, as in an electride, count as an atom's unless the density has a maximum there.", "The values leave out spin–orbit coupling."], "values": {"mean_charges_e": {"La": 1.42, "Mg": 1.46, "Sn": -2.34}, "charges_of_unlike_sites_e": {"La1": 1.51, "La2": 1.48, "La3": 1.31, "Sn1": -1.79, "Sn2": -2.41, "Sn3": -2.71, "Sn4": -2.47}, "mean_basin_volumes_Å3": {"La": 25.8, "Mg": 8.3, "Sn": 49.9}}, "structure": {"cell": {"a": 17.597, "b": 4.818, "c": 14.045, "beta": 92.59}, "sites": [["La", "2a", 0, 0, 0], ["La", "4i", 0.3939, 0, 0.2497], ["La", "4i", 0.4036, 0, 0.5651], ["Mg", "4i", 0.0724, 0, 0.2522], ["Mg", "4i", 0.2007, 0, 0.5675], ["Mg", "4i", 0.2844, 0, 0.7692], ["Mg", "4i", 0.319, 0, 0.9935], ["Sn", "4i", 0.0389, 0, 0.5938], ["Sn", "4i", 0.1629, 0, 0.8931], ["Sn", "4i", 0.2243, 0, 0.3618], ["Sn", "4i", 0.4385, 0, 0.8496]], "relaxed_in": "r²SCAN", "starting_structure": "a guess, made by putting other elements into another crystal's structure, and relaxing or resizing it with learned potentials"}, "ground_state": {"method": "r²SCAN", "program": "our DFT code", "energy_above_hull_meV_per_atom": 1, "magnetic_order": "none"}, "run_times": {"this_property": ["Our DFT code, r²SCAN single point with Bader charges (21 atoms, 160 k-points): 42 s on 16 vCPUs (AMD EPYC)."]}}